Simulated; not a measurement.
{"material": "P6₃/mmc Ti₃Al(10-10) on Pnnm InS(010)", "family": "metals on semiconductors and insulators", "design": {"substrate": "InS", "film": "Ti3Al", "fit": 1}, "method": "One abrupt interface between two stoichiometric slabs in vacuum, at 0 K, with the film strained to the substrate. Indices are on the axes of each space group's standard setting. Each crystal was relaxed beforehand in r²SCAN+rVV10 in VASP. The learned potential PET-MAD ranked its faces and endings, and with D3 chose the arrangement, and but for magnetic metals and some other magnets set the film's thinning and inner displacements and each slab's far face, which DFT holds as they are. r²SCAN+rVV10 in our DFT code (PAW, 480 eV, dipole correction) relaxed up to 6 Å on each side of the interface, and the same atoms of each slab alone, for up to three pairs of endings. The values are those of the pair with the highest work of separation less the cost of its two cuts, which is the potential's less what the bare slabs gain in DFT. Band edges are those of the unstrained bulk crystals in HSE06, plus any spin–orbit shift from r²SCAN in VASP, lined up by the atoms' potentials in each slab's middle, and followed to the interface along any field there.", "check_against_measurements": {"summary": "The barriers were compared with published measurements on 249 pairs, whatever face was measured and with a pair's two barriers related by its measured gap, and were 0.45 eV off for electrons and 0.53 for holes (root mean square), with the largest misses on wide gaps. Their differences between two substrates under one metal beat predicting none, though for electrons only narrowly without the gaps of over 5 eV, but those between two metals on one substrate didn't: they were 0.44 eV off against 0.38, though 70% of those measured at 0.2 eV or more had the right sign. The works were compared with those of 62 pairs, mostly from liquid drops on ceramics or glass and then raised by 28% (the median by which the solid metals' calculated surface energies exceed their liquids' measured surface tensions), and were 0.76 J/m² too high on average, most of all on nitrides, SiC and diamond, and their differences were worse than predicting none (1.04 against 0.54 J/m²). The dipole is unchecked. Where two metals' barriers were calculated to differ by 0.65 eV or more, the measured difference was typically a third of that, so a ranking of metals is the calculation's, and may not hold in real contacts. The 25 electron barriers that were calculated at 0.6 eV or less, with 1.5 eV or more for holes, were 0.5 eV too low on average. About a fifth of the library was added after this comparison: most of its magnets, ordered alloys and semimetals, every crystal of over 24 atoms, and those with Pr, Nd or a noble gas. Eleven electron barriers with those metals, seven of them Cr's, were then 0.77 eV off, or 0.43 without Cr on BN, which was 2.2 eV too low. Three more were stopped unfinished.", "properties": {"electron barrier": {"bar": "missed, with an error in a change of substrate of 0.63 eV, against a bar of 0.40 and 1.31 for predicting no change", "least_change_taken_as_resolved": "0.65 eV"}, "hole barrier": {"bar": "missed, with an error in a change of substrate of 0.80 eV, against a bar of 0.40 and 1.71 for predicting no change", "least_change_taken_as_resolved": "0.8 eV"}}, "failed": {"a barrier's change between two metals on one substrate": "an error of 0.44 eV, against a bar of 0.40 and 0.38 for predicting no change", "work of separation": "an error in a change of 1.04 J/m², against a bar of 0.45 and 0.54 for predicting no change"}}, "known_limit": "Against measurements of liquid metals on crystals with a gap, this method's works of separation did worse than predicting no change. They are those of ideal, clean faces, and can be many times the measured ones, above all on diamond, SiC and nitrides.", "warnings": ["Nothing tests how far the two crystals would react in time, or whether this interface could be grown. Other faces, endings or oxygen contents can give very different values."], "caution": "Some of these results are doubtful; see the notes after them.", "substrate": {"formula": "InS", "space_group": "Pnnm", "lattice_lengths_A": [4.488, 10.7, 3.954], "face": "(010)", "cells_in_the_ending": 1, "outer_planes_before_relaxing": "S, In at 0.4 Å, In at 2.9 Å", "on_the_relaxed_bare_face": "each element's outermost atom lies at a depth of 0.0 Å for S and 1.0 Å for In", "hse06_gap_eV": 1.89, "r2scan_rvv10_gap_without_spin_orbit_coupling_eV": 1.48, "spin_orbit_coupling_included": true, "bare_ionisation_energy_eV": 6.91, "bare_electron_affinity_eV": 5.02}, "film": {"formula": "Ti3Al", "space_group": "P6_3/mmc", "lattice_lengths_A": [5.74, 5.74, 4.624], "face": "(10-10)", "cells_in_the_ending": 1, "outer_planes_before_relaxing": "Ti₂, TiAl at 0.8 Å, TiAl at 2.5 Å", "on_the_relaxed_bare_face": "each element's outermost atom lies at a depth of 0.0 Å for Ti and 0.6 Å for Al", "note": "The lattice lengths are the unstrained crystal's, and the bare levels the strained film's.", "bare_work_function_eV": 3.65}, "fit": "2 cells of Ti₃Al(10-10) on 3 of InS(010), with [0001] along [100], in 53.2 Å² and 108 atoms; the film is strained by +3.3% and −2.9% in the plane and −0.7% along its normal", "values": {"electron_barrier_eV": 1.06, "hole_barrier_eV": 0.83, "work_of_separation_J_per_m2": 3.11, "shortest_distance_across_A": 2.32, "interface_dipole_eV": -2.43}, "standard_errors": {}, "definitions": {"electron_barrier_eV": "The substrate's conduction edge less the Fermi level.", "hole_barrier_eV": "The Fermi level less the substrate's valence edge.", "work_of_separation_J_per_m2": "The energy to part the interface into two relaxed slabs, with the film still strained.", "shortest_distance_across_A": "The shortest distance between an atom of the substrate and one of the film.", "interface_dipole_eV": "How far joining raises the film's levels against the substrate's, from where a common vacuum level puts them."}, "search": ["the learned potential PET-MAD, with D3's dispersion, relaxed 32 placings of 2 pairs of endings, and has a work of separation of 3.24 J/m² for this one", "InS ends, before relaxing and in one cell of its face, in S, In at 0.4 Å, In at 2.9 Å", "Ti₃Al ends, before relaxing and in one cell of its face, in Ti₂, TiAl at 0.8 Å, TiAl at 2.5 Å"], "other_endings": ["in the same DFT with Ti₃Al ending in TiAl, Ti₂ at 0.8 Å, Ti₂ at 2.5 Å, which ranks 0.28 J/m² behind: electron barrier 0.54 eV, hole barrier 1.35 eV, dipole −1.31 eV and work of separation 2.77 J/m², with a bare work function of 4.25 eV for Ti₃Al and Al–S nearest across (its joined cell's furthest atom, of S, moved 2.03 Å; less sure, for a rearranged joined cell)"], "bonding": "shortest distance across 2.32 Å (Ti–S, the film's atom first); contacts within 1.17 times their covalent radii and 0.7 Å of both atoms' shortest: Ti–S 15.0 per nm² at 2.32–2.95 Å, Ti–In 5.6 per nm² at 2.76–3.08 Å", "structure": {"cell_A": [[0.0, 4.488, 0.0], [-11.863, 0.0, 0.0], [0.0, 0.0, 53.76]], "symbols": "S In In S S In In S S In In S S In In S S In In S S In In S S In In S S In In S S In In S S In In S S In In S S In In S S In In S S In In S S In In S Ti Ti Al Ti Ti Al Ti Ti Ti Ti Al Ti Ti Al Ti Ti Ti Ti Al Ti Ti Al Ti Ti Ti Ti Al Ti Ti Al Ti Ti Ti Ti Al Ti Ti Al Ti Ti Ti Ti Al Ti Ti Al Ti Ti", "substrate_atoms": 60, "positions_from_the_learned_potential_A": [[-5.95, 1.84, 6.92], [-7.93, 0.79, 7.91], [-7.91, 3.92, 10.34], [-5.93, 2.33, 10.67], [-7.91, 0.08, 12.77], [-5.93, 1.68, 13.13], [-5.93, 2.8, 15.68], [-7.91, 4.4, 16.04], [-5.93, 2.16, 18.12], [-7.91, 0.56, 18.48], [-7.91, 3.93, 21.03], [-5.93, 2.33, 21.39], [-7.91, 0.08, 23.47], [-5.93, 1.68, 23.83], [-5.93, 2.8, 26.38], [-7.91, 4.4, 26.74], [-5.95, 2.15, 28.81], [-7.91, 0.49, 29.26], [-7.91, 0.02, 32.09], [-5.26, 2.29, 32.06], [-1.99, 1.84, 6.92], [-3.97, 0.79, 7.91], [-3.95, 3.92, 10.34], [-1.98, 2.33, 10.67], [-3.95, 0.08, 12.77], [-1.98, 1.68, 13.13], [-1.98, 2.8, 15.68], [-3.95, 4.4, 16.04], [-1.98, 2.16, 18.12], [-3.95, 0.56, 18.48], [-3.95, 3.93, 21.03], [-1.98, 2.33, 21.39], [-3.95, 0.08, 23.47], [-1.98, 1.68, 23.83], [-1.98, 2.8, 26.38], [-3.95, 4.4, 26.74], [-1.98, 2.21, 28.82], [-3.94, 0.58, 29.14], [-3.85, 4.49, 31.81], [-1.97, 2.27, 32.37], [-9.9, 1.84, 6.92], [-0.02, 0.79, 7.91], [-11.86, 3.92, 10.34], [-9.89, 2.33, 10.67], [0.0, 0.08, 12.77], [-9.89, 1.68, 13.13], [-9.89, 2.8, 15.68], [0.0, 4.4, 16.04], [-9.89, 2.16, 18.12], [0.0, 0.56, 18.48], [0.0, 3.93, 21.03], [-9.89, 2.33, 21.39], [0.0, 0.08, 23.47], [-9.89, 1.68, 23.83], [-9.89, 2.8, 26.38], [0.0, 4.4, 26.74], [-9.86, 2.15, 28.82], [-0.02, 0.59, 29.14], [-0.09, 4.49, 31.81], [-10.54, 2.29, 32.06], [-3.5, 0.03, 46.84], [-0.44, 0.02, 46.83], [-1.97, 2.27, 46.19], [-4.94, 2.27, 46.13], [-1.97, 0.03, 44.51], [-10.87, 0.03, 44.48], [-3.49, 2.27, 43.75], [-0.45, 2.27, 43.75], [-0.45, 0.03, 42.01], [-3.5, 0.02, 42.01], [-4.94, 2.27, 41.23], [-1.97, 2.27, 41.26], [-10.87, 0.03, 39.56], [-1.97, 0.02, 39.59], [-0.54, 2.27, 38.81], [-3.41, 2.27, 38.81], [-3.38, 0.03, 36.99], [-0.56, 0.02, 36.99], [-1.97, 2.27, 36.2], [-5.02, 2.27, 36.36], [-1.97, 0.02, 34.2], [-10.8, 0.02, 34.76], [-3.62, 2.27, 33.99], [-0.32, 2.26, 33.99], [-9.43, 0.03, 46.84], [-6.37, 0.02, 46.83], [-7.9, 2.27, 46.19], [-10.87, 2.27, 46.13], [-7.9, 0.03, 44.51], [-4.94, 0.03, 44.48], [-9.42, 2.27, 43.75], [-6.38, 2.27, 43.75], [-6.38, 0.03, 42.01], [-9.44, 0.02, 42.01], [-10.87, 2.27, 41.23], [-7.9, 2.27, 41.26], [-4.94, 0.03, 39.56], [-7.9, 0.02, 39.59], [-6.47, 2.27, 38.81], [-9.34, 2.27, 38.81], [-9.35, 0.03, 37.16], [-6.46, 0.02, 37.16], [-7.9, 2.27, 36.4], [-10.78, 2.27, 36.36], [-7.9, 0.03, 34.81], [-5.0, 0.02, 34.76], [-9.26, 2.27, 33.98], [-6.55, 2.27, 33.98]], "relaxed_positions_A": [[-5.95, 1.84, 6.92], [-7.93, 0.79, 7.91], [-7.91, 3.92, 10.34], [-5.93, 2.33, 10.67], [-7.91, 0.08, 12.77], [-5.93, 1.68, 13.13], [-5.93, 2.8, 15.68], [-7.91, 4.4, 16.04], [-5.93, 2.16, 18.12], [-7.91, 0.56, 18.48], [-7.91, 3.93, 21.03], [-5.93, 2.33, 21.39], [-7.91, 0.08, 23.47], [-5.93, 1.68, 23.83], [-5.93, 2.8, 26.38], [-7.91, 4.4, 26.74], [-5.95, 2.15, 28.82], [-7.91, 0.47, 29.26], [-7.9, 0.0, 32.13], [-5.28, 2.28, 32.05], [-1.99, 1.84, 6.92], [-3.97, 0.79, 7.91], [-3.95, 3.92, 10.34], [-1.98, 2.33, 10.67], [-3.95, 0.08, 12.77], [-1.98, 1.68, 13.13], [-1.98, 2.8, 15.68], [-3.95, 4.4, 16.04], [-1.98, 2.16, 18.12], [-3.95, 0.56, 18.48], [-3.95, 3.93, 21.03], [-1.98, 2.33, 21.39], [-3.95, 0.08, 23.47], [-1.98, 1.68, 23.83], [-1.98, 2.8, 26.38], [-3.95, 4.4, 26.74], [-1.98, 2.22, 28.83], [-3.94, 0.59, 29.13], [-3.83, 4.46, 31.83], [-1.97, 2.26, 32.39], [-9.9, 1.84, 6.92], [-0.02, 0.79, 7.91], [-11.86, 3.92, 10.34], [-9.89, 2.33, 10.67], [0.0, 0.08, 12.77], [-9.89, 1.68, 13.13], [-9.89, 2.8, 15.68], [0.0, 4.4, 16.04], [-9.89, 2.16, 18.12], [0.0, 0.56, 18.48], [0.0, 3.93, 21.03], [-9.89, 2.33, 21.39], [0.0, 0.08, 23.47], [-9.89, 1.68, 23.83], [-9.89, 2.8, 26.38], [0.0, 4.4, 26.74], [-9.87, 2.15, 28.82], [-0.02, 0.59, 29.13], [-0.12, 4.46, 31.83], [-10.52, 2.27, 32.05], [-3.5, 0.02, 46.93], [-0.44, 0.02, 46.93], [-1.97, 2.26, 46.29], [-4.93, 2.26, 46.22], [-1.97, 0.02, 44.6], [-10.87, 0.02, 44.57], [-3.49, 2.26, 43.84], [-0.44, 2.26, 43.84], [-0.44, 0.02, 42.1], [-3.5, 0.01, 42.1], [-4.94, 2.26, 41.32], [-1.97, 2.26, 41.35], [-10.87, 0.02, 39.66], [-1.97, 0.01, 39.68], [-0.54, 2.26, 38.9], [-3.41, 2.26, 38.9], [-3.39, 0.02, 37.07], [-0.55, 0.01, 37.07], [-1.97, 2.26, 36.25], [-5.04, 2.26, 36.39], [-1.97, 0.01, 34.3], [-10.8, 0.02, 34.82], [-3.64, 2.25, 34.04], [-0.3, 2.25, 34.04], [-9.43, 0.02, 46.93], [-6.37, 0.02, 46.93], [-7.9, 2.26, 46.29], [-10.87, 2.26, 46.22], [-7.9, 0.02, 44.6], [-4.94, 0.02, 44.57], [-9.42, 2.26, 43.84], [-6.38, 2.26, 43.84], [-6.38, 0.02, 42.1], [-9.43, 0.01, 42.1], [-10.87, 2.26, 41.32], [-7.9, 2.26, 41.35], [-4.94, 0.02, 39.66], [-7.9, 0.01, 39.68], [-6.47, 2.26, 38.9], [-9.34, 2.26, 38.9], [-9.34, 0.02, 37.25], [-6.47, 0.02, 37.25], [-7.9, 2.26, 36.45], [-10.77, 2.26, 36.39], [-7.9, 0.02, 34.88], [-5.01, 0.02, 34.82], [-9.28, 2.26, 34.01], [-6.53, 2.26, 34.01]], "largest_force_eV_per_A": 0.063}, "notes_on_the_results": {"warnings": ["The crystals have begun to react or mix, and the values include that. These atoms have lost at least half of their shortest bonds to their own crystal, and are bonded to the other: 1 In of InS (from S to Ti)."]}, "run_times": ["structure search with the learned potential PET-MAD and D3 (108 atoms): 231 s on 16 vCPUs (AMD EPYC).", "r²SCAN+rVV10 potentials and edges of a bulk crystal in our DFT code (8 atoms): 10 s on 16 vCPUs (Intel Xeon).", "HSE06 band edges of a bulk crystal in our DFT code (8 atoms): 8 s on 16 vCPUs (AMD EPYC).", "r²SCAN+rVV10 relaxation of a slab in our DFT code, 5 runs (48 to 108 atoms): 86 to 485 s each on 16 vCPUs (AMD EPYC).", "r²SCAN+rVV10 single point of a slab in our DFT code, 2 runs (108 atoms): 135 to 242 s each on 60 vCPUs (Intel Xeon).", "r²SCAN+rVV10 single point of a slab in our DFT code, 3 runs (48 to 60 atoms): 78 to 136 s each on 16 vCPUs (AMD EPYC, Intel Xeon)."]}